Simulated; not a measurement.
{"formula": "Rb2EuI4", "space_group": "Pbam", "property": "magnetic ground state among collinear orders", "method": {"name": "r²SCAN+rVV10", "program": "dft", "known_error": "On compounds whose moments are Eu's in our tests, it told rightly whether a magnet has a net moment or is an antiferromagnet in 40 of 65, gave a net moment to 25 of the 51 antiferromagnets, and gave moments to all 6 that have no magnetic order. Its competing phases and elements may have used any of our builds. Put on one zero, their energies agreed within 0.13 meV per atom in nine of ten, but about one magnetic run in fifty ended in another state."}, "notes": ["The moments are spins alone, and a site's is that within a sphere whose radius is about 0.4 of its atom's shortest bond.", "The values with spin–orbit coupling rest on a further run, with no atom moved and the spins started along c. All the others leave it out.", "r²SCAN can make the volume of a compound of divalent Eu 5% too small.", "r²SCAN puts europium's filled 4f states too high, so the real gap may be much wider than r²SCAN's.", "With spin–orbit coupling a gap in r²SCAN+rVV10 is usually too narrow, so it needn't be nearer the real one than the gap without."], "caution": "Some of these results are doubtful; see the notes after them.", "values": {"magnetic_order": "ferromagnetic", "kind_of_order_is_decided_in_this_method": false, "net_moment_μB_per_formula_unit": 7.0, "magnetisation_T": 0.25, "site_moments_μB": {"Eu": 6.93}, "with_spin_orbit": {"sizes_of_spin_moments_μB": {"Eu": 6.91}, "net_spin_moment_μB_per_formula_unit": 6.98}, "without_it_on_the_same_k_points": {"sizes_of_spin_moments_μB": {"Eu": 6.93}, "net_spin_moment_μB_per_formula_unit": 7.0}, "list_of_orders": [{"order": "parallel spins", "energy_meV_per_magnetic_atom": 0}, {"order": "spins opposed in none of the Eu–Eu pairs at 4.95 Å and half at 8.53 Å", "energy_meV_per_magnetic_atom": 0.0}, {"order": "spins opposed in none of the Eu–Eu pairs at 4.95 Å and all at 8.53 Å", "energy_meV_per_magnetic_atom": 0.0}, {"order": "spins opposed in all of the Eu–Eu pairs at 4.95 Å and none at 8.53 Å", "energy_meV_per_magnetic_atom": 1.2}]}, "structure": {"cell": {"a": 9.085, "b": 14.446, "c": 4.954}, "sites": [["Rb", "4g", 0.0866, 0.3214, 0], ["Eu", "2b", 0, 0, 0.5], ["I", "4g", 0.2254, 0.053, 0], ["I", "4h", 0.1312, 0.7947, 0.5]], "relaxed_in": "r²SCAN+rVV10", "starting_structure": "a guess, made by putting other elements into another crystal's structure, and relaxing or resizing it with learned potentials"}, "ground_state": {"method": "r²SCAN+rVV10", "program": "dft", "energy_above_hull_meV_per_atom": 7}, "notes_on_the_results": {"notes": ["By their coarse meshes of k-points, the list's energies can be several meV off.", "The magnetic order is undecided, since the lowest states are too close to rank with confidence. One of them has opposed spins and no net moment, and the values are for another.", "This is the lowest state found from seven collinear starts. The list's distances and energies, per Eu, are from rougher runs with fewer k-points, on the structure relaxed from parallel spins. With the full k-points, and relaxed only where that promised a gain, the best other state (spins opposed in none of the pairs at 4.95 Å and all at 8.53 Å) lies within 0.1 meV per Eu of it. An order that turns over less often, as with two layers up and two down, or unevenly, as with one spin in four, lies closer to parallel spins, at 0.0 meV per Eu with the full k-points, but isn't counted as the best other state. The gap depends on the order: in r²SCAN+rVV10 and on the same k-points, another state, with opposed spins and no net moment, has a gap that is 0.08 eV wider. In the rougher runs, an opposed order at +1.2 meV per Eu has a gap in r²SCAN+rVV10 that is 0.15 eV wider than parallel spins'. The list leaves out further states, from +1.2 up."]}}